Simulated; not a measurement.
{"material": "F-43m NbRuSb(110) on Pn-3m Cu₂O(110)", "family": "junctions of semiconductors and insulators", "design": {"substrate": "Cu2O", "film": "NbRuSb", "fit": 1}, "method": "One abrupt interface between two stoichiometric slabs in vacuum, at 0 K, with the film strained to the substrate. Indices are on the axes of each space group's standard setting. Each crystal was relaxed beforehand in r²SCAN+rVV10 in VASP. The learned potential PET-MAD ranked its faces and endings, and with D3 chose the arrangement, and but for magnetic metals and some other magnets set the film's thinning and inner displacements and each slab's far face, which DFT holds as they are. r²SCAN+rVV10 in our DFT code (PAW, 480 eV, dipole correction) relaxed up to 6 Å on each side of the interface, and the same atoms of each slab alone, for up to three pairs of endings. The values are those of the pair with the highest work of separation less the cost of its two cuts, which is the potential's less what the bare slabs gain in DFT. That pair's bare substrate is then looked up in a table, made once beforehand, of the slabs that this library's calculations relaxed for the same cut of that face. The lowest in the same cell and on the same k-mesh is taken, unless one on another mesh, or in a smaller cell that tiles this one, is clearly lower. Any with more paired anions is passed over. The table's slab is run as it stands, in this cell and on this k-mesh, and here it's 0.18 J/m² lower than the search's own. So the work of separation, the substrate's bare levels and the dipole are that slab's. The bare film is the search's own, and may not be its lowest. The field that carries the joined cell's band edges to the interface is still fitted with the search's own slab. Band edges are those of the unstrained bulk crystals in HSE06, plus any spin–orbit shift, lined up by the atoms' potentials in each slab's middle, and followed to the interface along any field there. The spin–orbit shifts of Cu₂O and NbRuSb are from r²SCAN in VASP.", "check_against_measurements": {"summary": "The valence offsets were compared with published measurements on 103 pairs, whatever face was measured, and the conduction offsets on 40, many of them derived from measured gaps. They were 0.91 and 0.93 eV off (root mean square). Half of the valence offsets were within 0.38 eV, but 19 missed by over 1 eV, and the worst by 3.9 eV. Sorted afterwards, those with a face that is said to be made neutral by a partly filled plane, or with a warning of a field, did no better than predicting no change, and those with a gap of over 6 eV were about 1.2 eV off. The work and the dipole are unchecked. About a fifth of the library was added after this comparison: most of its magnets, ordered alloys and semimetals, every crystal of over 24 atoms, and those with Pr, Nd or a noble gas.", "properties": {"valence offset": {"bar": "missed, with a mean error in a change of 0.92 eV, against a bar of 0.35 and 1.76 for predicting no change", "least_change_taken_as_resolved": "0.95 eV"}, "conduction offset": {"bar": "missed, with a mean error in a change of 0.70 eV, against a bar of 0.35 and 1.42 for predicting no change", "least_change_taken_as_resolved": "0.95 eV"}}}, "known_limit": "Our DFT code often warns that a k-mesh, which is shifted off Γ, lacks the crystal's symmetry. For 107 bulk crystals with that warning, the HSE06 gaps were within 0.1 eV of VASP's. Its effect on the slabs is untested.", "warnings": ["Nothing tests how far the two crystals would react in time, or whether this interface could be grown. Other faces, endings or oxygen contents can give very different values."], "caution": "Some of these results are doubtful; see the notes after them.", "substrate": {"formula": "Cu2O", "space_group": "Pn-3m", "lattice_lengths_A": [4.24, 4.24, 4.24], "face": "(110)", "cells_in_the_ending": 1, "outer_planes_before_relaxing": "Cu, Cu₂O₂ at 1.5 Å, Cu₂ at 3.0 Å (the cut goes through a plane of Cu₂, and leaves it partly filled, with Cu)", "on_the_relaxed_bare_face": "each element's outermost atom lies at a depth of 0.0 Å for Cu and 0.4 Å for O", "hse06_gap_eV": 1.95, "r2scan_rvv10_gap_without_spin_orbit_coupling_eV": 0.79, "spin_orbit_coupling_included": true, "bare_ionisation_energy_eV": 5.28, "bare_electron_affinity_eV": 3.33}, "film": {"formula": "NbRuSb", "space_group": "F-43m", "lattice_lengths_A": [6.15, 6.15, 6.15], "face": "(110)", "cells_in_the_ending": 1, "outer_planes_before_relaxing": "NbRuSb, NbRuSb at 2.2 Å", "on_the_relaxed_bare_face": "each element's outermost atom lies at a depth of 0.0 Å for Sb, 0.4 Å for Ru and 0.4 Å for Nb", "note": "The lattice lengths are the unstrained crystal's, and the bare levels the strained film's.", "hse06_gap_eV": 0.99, "r2scan_rvv10_gap_without_spin_orbit_coupling_eV": 0.56, "spin_orbit_coupling_included": true, "bare_ionisation_energy_eV": 4.67, "bare_electron_affinity_eV": 3.68}, "fit": "1 cell of NbRuSb(110) on 1 of Cu₂O(110), with [1-10] along [001], in 25.4 Å² and 81 atoms; the film is strained by −2.5% and −2.5% in the plane and +2.6% along its normal", "values": {"valence_offset_eV": 1.1, "conduction_offset_eV": 0.14, "work_of_separation_J_per_m2": 2.19, "shortest_distance_across_A": 2.08, "interface_dipole_eV": 0.49, "alignment": "between types I and II, as the two conduction edges are nearly level"}, "standard_errors": {}, "definitions": {"valence_offset_eV": "The film's valence edge less the substrate's.", "conduction_offset_eV": "The film's conduction edge less the substrate's.", "work_of_separation_J_per_m2": "The energy to part the interface into two relaxed slabs, with the film still strained.", "shortest_distance_across_A": "The shortest distance between an atom of the substrate and one of the film.", "interface_dipole_eV": "How far joining raises the film's levels against the substrate's, from where a common vacuum level puts them."}, "search": ["the learned potential PET-MAD, with D3's dispersion, relaxed 32 placings, and has a work of separation of 2.43 J/m² for this one, against its own bare slabs", "Cu₂O ends, before relaxing and in one cell of its face, in Cu, Cu₂O₂ at 1.5 Å, Cu₂ at 3.0 Å (the cut goes through a plane of Cu₂, and leaves it partly filled, with Cu)", "NbRuSb ends, before relaxing and in one cell of its face, in NbRuSb, NbRuSb at 2.2 Å"], "other_endings": [], "bonding": "shortest distance across 2.08 Å (Nb–O, the film's atom first); contacts within 1.17 times their covalent radii and 0.7 Å of both atoms' shortest: Nb–O 3.9 per nm² at 2.08 Å, Sb–Cu 3.9 per nm² at 2.41 Å, Ru–Cu 7.9 per nm² at 2.64–3.06 Å", "structure": {"cell_A": [[4.24, 0.0, 0.0], [0.0, 5.996, 0.0], [0.0, 0.0, 60.48]], "symbols": "Cu Cu Cu O O Cu Cu Cu Cu O O Cu Cu Cu Cu O O Cu Cu Cu Cu O O Cu Cu Cu Cu O O Cu Cu Cu Cu O O Cu Cu Cu Cu O O Cu Cu Cu Cu O O Cu Nb Ru Sb Nb Ru Sb Nb Ru Sb Nb Ru Sb Nb Ru Sb Nb Ru Sb Nb Ru Sb Nb Ru Sb Nb Ru Sb Nb Ru Sb Nb Ru Sb", "substrate_atoms": 48, "positions_from_the_learned_potential_A": [[1.82, 3.0, 6.92], [3.36, 4.6, 7.74], [3.36, 1.41, 7.73], [0.05, 3.0, 7.58], [2.24, 0.0, 7.61], [1.14, 0.0, 9.05], [0.92, 3.0, 9.24], [3.24, 1.52, 10.6], [3.24, 4.49, 10.59], [0.05, 0.01, 10.55], [2.15, 3.0, 10.62], [1.06, 3.0, 12.07], [1.06, 0.0, 12.07], [3.18, 4.5, 13.57], [3.18, 1.5, 13.57], [0.0, 3.0, 13.57], [2.12, 0.0, 13.57], [1.06, 0.0, 15.07], [1.06, 3.0, 15.07], [3.18, 1.5, 16.57], [3.18, 4.5, 16.57], [0.0, 0.0, 16.57], [2.12, 3.0, 16.57], [1.06, 3.0, 18.07], [1.06, 0.0, 18.07], [3.18, 4.5, 19.57], [3.18, 1.5, 19.57], [0.0, 3.0, 19.57], [2.12, 0.0, 19.57], [1.06, 0.0, 21.07], [1.06, 3.0, 21.07], [3.18, 1.5, 22.57], [3.18, 4.5, 22.57], [0.0, 0.0, 22.57], [2.12, 3.0, 22.57], [1.06, 3.0, 24.07], [1.06, 0.0, 24.07], [3.32, 4.48, 25.5], [3.33, 1.52, 25.41], [0.16, 3.0, 25.69], [2.28, 5.99, 25.42], [0.97, 0.07, 26.7], [0.93, 3.29, 27.37], [3.04, 1.99, 28.5], [2.81, 4.91, 28.28], [3.78, 0.43, 27.81], [1.93, 3.43, 28.99], [0.76, 0.32, 29.23], [2.13, 3.24, 53.26], [0.01, 1.79, 53.25], [2.13, 0.14, 53.56], [0.01, 0.29, 51.22], [2.13, 4.76, 51.16], [0.01, 3.25, 51.12], [2.13, 3.28, 48.91], [0.01, 1.8, 48.92], [2.13, 0.25, 48.96], [0.01, 0.29, 46.71], [2.13, 4.8, 46.72], [0.01, 3.25, 46.72], [2.13, 3.29, 44.48], [0.01, 1.8, 44.48], [2.13, 0.25, 44.49], [0.01, 0.29, 42.25], [2.13, 4.8, 42.25], [0.01, 3.25, 42.25], [2.13, 3.29, 40.02], [0.01, 1.8, 40.02], [2.13, 0.25, 40.02], [0.01, 0.29, 37.79], [2.13, 4.8, 37.79], [0.01, 3.25, 37.79], [2.13, 3.3, 35.56], [0.01, 1.8, 35.57], [2.13, 0.26, 35.58], [0.01, 0.3, 33.37], [2.12, 4.78, 33.38], [4.24, 3.26, 33.33], [2.09, 3.18, 31.0], [0.01, 1.79, 31.22], [2.2, 0.14, 31.15]], "relaxed_positions_A": [[1.82, 3.0, 6.92], [3.36, 4.6, 7.74], [3.36, 1.41, 7.73], [0.05, 3.0, 7.58], [2.24, 0.0, 7.61], [1.14, 0.0, 9.05], [0.92, 3.0, 9.24], [3.24, 1.52, 10.6], [3.24, 4.49, 10.59], [0.05, 0.01, 10.55], [2.15, 3.0, 10.62], [1.06, 3.0, 12.07], [1.06, 0.0, 12.07], [3.18, 4.5, 13.57], [3.18, 1.5, 13.57], [0.0, 3.0, 13.57], [2.12, 0.0, 13.57], [1.06, 0.0, 15.07], [1.06, 3.0, 15.07], [3.18, 1.5, 16.57], [3.18, 4.5, 16.57], [0.0, 0.0, 16.57], [2.12, 3.0, 16.57], [1.06, 3.0, 18.07], [1.06, 0.0, 18.07], [3.18, 4.5, 19.57], [3.18, 1.5, 19.57], [0.0, 3.0, 19.57], [2.12, 0.0, 19.57], [1.06, 0.0, 21.07], [1.06, 3.0, 21.07], [3.18, 1.5, 22.57], [3.18, 4.5, 22.57], [0.0, 0.0, 22.57], [2.12, 3.0, 22.57], [1.06, 3.0, 24.07], [1.06, 0.0, 24.07], [3.28, 4.52, 25.53], [3.28, 1.57, 25.49], [0.13, 3.04, 25.67], [2.25, 6.03, 25.44], [0.98, 0.11, 26.76], [0.96, 3.18, 27.32], [2.97, 1.81, 28.48], [2.77, 4.76, 28.36], [3.79, 0.26, 27.9], [1.87, 3.24, 28.95], [0.62, -0.01, 29.42], [2.2, 3.27, 53.28], [0.08, 1.83, 53.28], [2.2, 0.17, 53.58], [0.08, 0.32, 51.24], [2.2, 4.79, 51.19], [0.08, 3.28, 51.14], [2.2, 3.31, 48.94], [0.08, 1.83, 48.94], [2.2, 0.28, 48.98], [0.08, 0.32, 46.74], [2.2, 4.83, 46.74], [0.08, 3.28, 46.74], [2.2, 3.32, 44.51], [0.08, 1.83, 44.51], [2.2, 0.28, 44.51], [0.08, 0.32, 42.27], [2.2, 4.83, 42.28], [0.08, 3.28, 42.28], [2.2, 3.32, 40.04], [0.08, 1.83, 40.05], [2.2, 0.28, 40.05], [0.08, 0.32, 37.81], [2.2, 4.83, 37.81], [0.08, 3.28, 37.82], [2.2, 3.33, 35.59], [0.09, 1.84, 35.58], [2.21, 0.29, 35.6], [0.09, 0.35, 33.36], [2.2, 4.82, 33.4], [4.32, 3.32, 33.37], [2.17, 3.22, 31.01], [0.08, 1.84, 31.22], [2.27, 0.17, 31.17]], "largest_force_eV_per_A": 0.046}, "notes_on_the_results": {"warnings": ["Cu₂O's bare levels, and so the dipole, are those of its partly filled plane, and may be far from a real surface's. So may the line-up, where the crystals hardly bond.", "Alone, the slab of NbRuSb has states deep in its gap, as a face that isn't fully reconstructed does. Its bare levels, the dipole and the work may therefore be far from a real surface's, and so may the line-up where the crystals hardly bond.", "Alone, the slab of Cu₂O has rearranged, moving an atom of Cu by 1.8 Å. Its bare levels are that slab's, and the work is measured against it.", "The method joins the film to the table's slab again only where under 0.5 J/m² of work is left, so this joined cell is the search's own, and may not be the lowest. A lower one would have a higher work, and could have another line-up and dipole.", "The comparison with measurements had each search's own bare slabs and joined cell, so it doesn't test a work that is found this way."]}, "run_times": ["structure search with the learned potential PET-MAD and D3 (81 atoms): 139 s on 16 vCPUs (AMD EPYC).", "r²SCAN+rVV10 potentials and edges of a bulk crystal in our DFT code, 2 runs (3 to 6 atoms): 6 to 7 s each on 16 vCPUs (AMD EPYC, Intel Xeon).", "HSE06 band edges of a bulk crystal in our DFT code, 2 runs (3 to 6 atoms): 9 s each on 16 vCPUs (AMD EPYC).", "r²SCAN+rVV10 relaxation of a slab in our DFT code, 3 runs (33 to 81 atoms): 43 to 866 s each on 16 vCPUs (AMD EPYC).", "r²SCAN+rVV10 single point of a slab in our DFT code, 3 runs (33 to 81 atoms): 28 to 433 s each on 16 vCPUs (AMD EPYC, Intel Xeon).", "r²SCAN+rVV10 single point of the table's slab in our DFT code (48 atoms): 32 s on 16 vCPUs (AMD EPYC).", "HSE06 band edges of Cu₂O, at listed points and over the zone, in our DFT code (6 atoms): 9 s on 16 vCPUs (AMD EPYC).", "HSE06 band edges of NbRuSb, at listed points and over the zone, in our DFT code (3 atoms): 15 s on 16 vCPUs (AMD EPYC)."]}